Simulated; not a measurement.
{"material": "Fddd TiGe₂(111) on Fm-3m Mg₂Sn(110)", "family": "metals on semiconductors and insulators", "design": {"substrate": "Mg2Sn", "film": "TiGe2", "fit": 1}, "method": "One abrupt interface between two stoichiometric slabs in vacuum, at 0 K, with the film strained to the substrate. Indices are on the axes of each space group's standard setting. Each crystal was relaxed beforehand in r²SCAN+rVV10 in VASP. The learned potential PET-MAD ranked its faces and endings, and with D3 chose the arrangement, and but for magnetic metals and some other magnets set the film's thinning and inner displacements and each slab's far face, which DFT holds as they are. r²SCAN+rVV10 in our DFT code (PAW, 480 eV, dipole correction) relaxed up to 6 Å on each side of the interface, and the same atoms of each slab alone, for up to three pairs of endings. The values are those of the pair with the highest work of separation less the cost of its two cuts, which is the potential's less what the bare slabs gain in DFT. Band edges are those of the unstrained bulk crystals in HSE06, plus any spin–orbit shift from r²SCAN in VASP, lined up by the atoms' potentials in each slab's middle, and followed to the interface along any field there.", "check_against_measurements": {"summary": "The barriers were compared with published measurements on 249 pairs, whatever face was measured and with a pair's two barriers related by its measured gap, and were 0.45 eV off for electrons and 0.53 for holes (root mean square), with the largest misses on wide gaps. Their differences between two substrates under one metal beat predicting none, though for electrons only narrowly without the gaps of over 5 eV, but those between two metals on one substrate didn't: they were 0.44 eV off against 0.38, though 70% of those measured at 0.2 eV or more had the right sign. The works were compared with those of 62 pairs, mostly from liquid drops on ceramics or glass and then raised by 28% (the median by which the solid metals' calculated surface energies exceed their liquids' measured surface tensions), and were 0.76 J/m² too high on average, most of all on nitrides, SiC and diamond, and their differences were worse than predicting none (1.04 against 0.54 J/m²). The dipole is unchecked. Where two metals' barriers were calculated to differ by 0.65 eV or more, the measured difference was typically a third of that, so a ranking of metals is the calculation's, and may not hold in real contacts. The 25 electron barriers that were calculated at 0.6 eV or less, with 1.5 eV or more for holes, were 0.5 eV too low on average. About a fifth of the library was added after this comparison: most of its magnets, ordered alloys and semimetals, every crystal of over 24 atoms, and those with Pr, Nd or a noble gas. Eleven electron barriers with those metals, seven of them Cr's, were then 0.77 eV off, or 0.43 without Cr on BN, which was 2.2 eV too low. Three more were stopped unfinished.", "properties": {"electron barrier": {"bar": "missed, with an error in a change of substrate of 0.63 eV, against a bar of 0.40 and 1.31 for predicting no change", "least_change_taken_as_resolved": "0.65 eV"}, "hole barrier": {"bar": "missed, with an error in a change of substrate of 0.80 eV, against a bar of 0.40 and 1.71 for predicting no change", "least_change_taken_as_resolved": "0.8 eV"}}, "failed": {"a barrier's change between two metals on one substrate": "an error of 0.44 eV, against a bar of 0.40 and 0.38 for predicting no change", "work of separation": "an error in a change of 1.04 J/m², against a bar of 0.45 and 0.54 for predicting no change"}}, "known_limit": "Against measurements of liquid metals on crystals with a gap, this method's works of separation did worse than predicting no change. They are those of ideal, clean faces, and can be many times the measured ones, above all on diamond, SiC and nitrides. Our DFT code often warns that a k-mesh, which is shifted off Γ, lacks the crystal's symmetry. For 107 bulk crystals with that warning, the HSE06 gaps were within 0.1 eV of VASP's. Its effect on the slabs is untested.", "warnings": ["Nothing tests how far the two crystals would react in time, or whether this interface could be grown. Other faces, endings or oxygen contents can give very different values."], "caution": "Some of these results are doubtful; see the notes after them.", "substrate": {"formula": "Mg2Sn", "space_group": "Fm-3m", "lattice_lengths_A": [6.737, 6.737, 6.737], "face": "(110)", "cells_in_the_ending": 1, "outer_planes_before_relaxing": "Mg₂Sn, Mg₂Sn at 2.4 Å", "on_the_relaxed_bare_face": "each element's outermost atom lies at a depth of 0.0 Å for Sn and 0.3 Å for Mg", "hse06_gap_eV": 0.04, "r2scan_rvv10_gap_without_spin_orbit_coupling_eV": 0.2, "spin_orbit_coupling_included": true, "bare_ionisation_energy_eV": 3.9, "bare_electron_affinity_eV": 3.85}, "film": {"formula": "TiGe2", "space_group": "Fddd", "lattice_lengths_A": [5.016, 8.589, 8.74], "face": "(111)", "cells_in_the_ending": 1, "outer_planes_before_relaxing": "Ge, Ge at 1.0 Å, Ti at 1.3 Å, Ti at 2.3 Å", "on_the_relaxed_bare_face": "each element's outermost atom lies at a depth of 0.0 Å for Ge and 1.1 Å for Ti", "note": "The lattice lengths are the unstrained crystal's, and the bare levels the strained film's.", "bare_work_function_eV": 4.45}, "fit": "4 cells of TiGe₂(111) on 3 of Mg₂Sn(110), with [2-1-1] along [1-1-2], in 96.3 Å² and 162 atoms; the film is strained by +4.3% and −4.8% in the plane and +1.0% along its normal", "values": {"electron_barrier_eV": 0.19, "hole_barrier_eV": -0.15, "work_of_separation_J_per_m2": 1.25, "shortest_distance_across_A": 2.63, "interface_dipole_eV": 0.41}, "standard_errors": {"electron_barrier_eV": 0.2, "hole_barrier_eV": 0.2, "interface_dipole_eV": 0.2}, "definitions": {"electron_barrier_eV": "The substrate's conduction edge less the Fermi level.", "hole_barrier_eV": "The Fermi level less the substrate's valence edge.", "work_of_separation_J_per_m2": "The energy to part the interface into two relaxed slabs, with the film still strained.", "shortest_distance_across_A": "The shortest distance between an atom of the substrate and one of the film.", "interface_dipole_eV": "How far joining raises the film's levels against the substrate's, from where a common vacuum level puts them.", "standard_errors": "Rough allowances for tied endings, a field in a slab, charge in r²SCAN's bands or a semimetal's gap on the k-mesh. They aren't statistical, and leave out the method's own error."}, "search": ["the learned potential PET-MAD, with D3's dispersion, relaxed 32 placings, and has a work of separation of 1.30 J/m² for this one", "Mg₂Sn ends, before relaxing and in one cell of its face, in Mg₂Sn, Mg₂Sn at 2.4 Å", "TiGe₂ ends, before relaxing and in one cell of its face, in Ge, Ge at 1.0 Å, Ti at 1.3 Å, Ti at 2.3 Å"], "other_endings": [], "bonding": "shortest distance across 2.63 Å (Ge–Mg, the film's atom first); contacts within 1.17 times their covalent radii and 0.7 Å of both atoms' shortest: Ge–Mg 17.7 per nm² at 2.63–3.00 Å, Ge–Sn 4.2 per nm² at 2.67–2.87 Å, Ti–Mg 6.2 per nm² at 3.02–3.42 Å, Ti–Sn 2.1 per nm² at 3.02–3.21 Å", "structure": {"cell_A": [[4.764, 6.737, 0.0], [-9.528, 6.737, 0.0], [0.0, 0.0, 48.0]], "symbols": "Mg Mg Sn Mg Mg Sn Mg Mg Sn Mg Mg Sn Mg Mg Sn Mg Mg Sn Mg Mg Sn Mg Mg Sn Mg Mg Sn Mg Mg Sn Mg Mg Sn Mg Mg Sn Mg Mg Sn Mg Mg Sn Mg Mg Sn Mg Mg Sn Mg Mg Sn Mg Mg Sn Mg Mg Sn Mg Mg Sn Mg Mg Sn Mg Mg Sn Mg Mg Sn Mg Mg Sn Mg Mg Sn Mg Mg Sn Mg Mg Sn Mg Mg Sn Mg Mg Sn Mg Mg Sn Ge Ge Ti Ti Ge Ge Ge Ge Ti Ti Ge Ge Ge Ge Ti Ti Ge Ge Ge Ge Ti Ti Ge Ge Ge Ge Ti Ti Ge Ge Ge Ge Ti Ti Ge Ge Ge Ge Ti Ti Ge Ge Ge Ge Ti Ti Ge Ge Ge Ge Ti Ti Ge Ge Ge Ge Ti Ti Ge Ge Ge Ge Ti Ti Ge Ge Ge Ge Ti Ti Ge Ge", "substrate_atoms": 90, "positions_from_the_learned_potential_A": [[-4.76, 11.65, 7.15], [-4.76, 8.56, 7.14], [-2.38, 10.11, 6.86], [-2.38, 8.47, 9.33], [-2.38, 11.74, 9.33], [-4.77, 6.74, 9.36], [-4.76, 11.79, 11.75], [-4.76, 8.42, 11.75], [-2.38, 10.11, 11.75], [-2.38, 8.42, 14.13], [-7.15, 5.05, 14.13], [-4.76, 6.74, 14.13], [-4.76, 11.79, 16.52], [-4.76, 8.42, 16.52], [-2.38, 10.11, 16.52], [-2.38, 8.42, 18.9], [-7.15, 5.05, 18.9], [-4.76, 6.74, 18.9], [-4.76, 11.79, 21.28], [-4.76, 8.42, 21.28], [-2.38, 10.11, 21.28], [-2.38, 8.42, 23.66], [-2.38, 11.79, 23.66], [-4.76, 6.74, 23.66], [-4.77, 11.57, 25.8], [-4.79, 8.37, 26.14], [-2.36, 10.0, 26.12], [-1.57, 9.13, 29.06], [-2.76, 11.96, 28.2], [-4.96, 6.56, 28.48], [0.0, 4.91, 7.15], [0.0, 1.83, 7.14], [-7.14, 10.11, 6.86], [-7.15, 8.47, 9.33], [2.38, 5.0, 9.33], [4.76, 6.74, 9.36], [0.0, 5.05, 11.75], [-0.0, 1.68, 11.75], [2.38, 3.37, 11.75], [-7.15, 8.42, 14.13], [2.38, 5.05, 14.13], [-0.0, 0.0, 14.13], [-0.0, 5.05, 16.52], [-0.0, 1.68, 16.52], [2.38, 3.37, 16.52], [-7.15, 8.42, 18.9], [2.38, 5.05, 18.9], [-0.0, 0.0, 18.9], [0.0, 5.05, 21.28], [-0.0, 1.68, 21.28], [2.38, 3.37, 21.28], [-7.15, 8.42, 23.66], [2.38, 5.05, 23.66], [-0.0, 0.0, 23.66], [0.09, 5.06, 26.16], [0.01, 1.92, 25.79], [-7.12, 10.09, 26.02], [-7.63, 8.76, 28.57], [2.78, 5.6, 29.64], [4.47, 6.77, 27.74], [-4.76, 4.91, 7.15], [0.0, 8.56, 7.14], [-2.38, 3.37, 6.86], [-2.38, 1.73, 9.33], [-2.38, 5.0, 9.33], [-0.0, 6.74, 9.36], [-4.76, 5.05, 11.75], [-0.0, 8.42, 11.75], [-2.38, 3.37, 11.75], [-2.38, 1.68, 14.13], [-2.38, 5.05, 14.13], [0.0, 6.74, 14.13], [-4.76, 5.05, 16.52], [-0.0, 8.42, 16.52], [-2.38, 3.37, 16.52], [-2.38, 1.68, 18.9], [-2.38, 5.05, 18.9], [0.0, 6.74, 18.9], [-4.76, 5.05, 21.28], [-0.0, 8.42, 21.28], [-2.38, 3.37, 21.28], [-2.38, 1.68, 23.66], [-2.38, 5.05, 23.66], [-0.0, 6.74, 23.66], [-4.76, 5.01, 26.01], [0.06, 8.41, 26.09], [-2.4, 3.48, 25.99], [-2.33, 1.98, 28.42], [-2.31, 5.08, 28.63], [0.24, 6.72, 28.51], [-6.78, 9.26, 41.14], [0.61, 3.91, 40.56], [2.9, 5.12, 40.05], [-4.6, 9.64, 39.21], [-7.18, 9.37, 38.69], [-5.19, 12.04, 37.92], [1.75, 5.14, 37.52], [-5.85, 9.49, 36.5], [1.11, 2.46, 36.21], [3.05, 5.2, 35.26], [0.53, 4.85, 34.82], [-7.17, 9.23, 33.98], [-5.07, 10.73, 33.47], [1.79, 5.02, 32.3], [4.01, 6.46, 32.42], [1.17, 2.35, 31.47], [-6.09, 9.98, 30.68], [-0.2, 3.68, 29.71], [-2.01, 5.89, 41.14], [-4.16, 7.27, 40.56], [-1.86, 8.49, 40.05], [0.17, 6.27, 39.21], [-2.42, 6.0, 38.69], [-0.43, 8.67, 37.92], [-3.01, 8.51, 37.52], [-1.09, 6.12, 36.5], [-3.66, 5.83, 36.21], [-1.69, 8.58, 35.28], [-4.23, 8.23, 34.9], [-2.41, 5.84, 33.93], [-0.24, 7.36, 33.54], [-2.95, 8.37, 32.6], [-0.77, 9.78, 32.29], [-3.74, 5.86, 31.35], [-1.4, 6.86, 30.82], [-3.99, 8.41, 30.14], [2.75, 7.57, 41.14], [0.61, 8.96, 40.56], [-1.86, 3.44, 40.05], [0.17, 1.21, 39.21], [2.35, 7.69, 38.69], [-0.43, 3.62, 37.92], [-3.01, 3.45, 37.52], [-1.09, 1.07, 36.5], [1.11, 7.51, 36.21], [-1.7, 3.52, 35.29], [-4.24, 3.16, 34.87], [2.32, 7.51, 33.95], [-0.23, 2.28, 33.61], [-2.98, 3.37, 32.53], [-0.76, 4.69, 32.33], [1.05, 7.59, 31.33], [-1.4, 1.88, 31.0], [-4.03, 3.46, 30.12], [-2.01, 10.94, 41.14], [-4.16, 12.33, 40.56], [-6.63, 6.81, 40.05], [-4.6, 4.58, 39.21], [-2.42, 11.06, 38.69], [-5.19, 6.99, 37.92], [-7.77, 6.82, 37.52], [-5.85, 4.44, 36.5], [-3.66, 10.88, 36.21], [-6.45, 6.88, 35.3], [-8.99, 6.51, 34.91], [-2.45, 10.89, 33.91], [-5.01, 5.64, 33.55], [-7.69, 6.66, 32.65], [-5.51, 8.09, 32.42], [-3.68, 10.85, 31.33], [-6.2, 5.22, 30.71], [-8.8, 6.7, 30.25]], "relaxed_positions_A": [[-4.76, 11.65, 7.15], [-4.76, 8.56, 7.14], [-2.38, 10.11, 6.86], [-2.38, 8.47, 9.33], [-2.38, 11.74, 9.33], [-4.77, 6.74, 9.36], [-4.76, 11.79, 11.75], [-4.76, 8.42, 11.75], [-2.38, 10.11, 11.75], [-2.38, 8.42, 14.13], [-7.15, 5.05, 14.13], [-4.76, 6.74, 14.13], [-4.76, 11.79, 16.52], [-4.76, 8.42, 16.52], [-2.38, 10.11, 16.52], [-2.38, 8.42, 18.9], [-7.15, 5.05, 18.9], [-4.76, 6.74, 18.9], [-4.76, 11.79, 21.28], [-4.76, 8.42, 21.28], [-2.38, 10.11, 21.28], [-2.38, 8.42, 23.66], [-2.38, 11.79, 23.66], [-4.76, 6.74, 23.66], [-4.75, 11.55, 25.81], [-4.81, 8.37, 26.13], [-2.33, 9.98, 26.18], [-1.56, 9.09, 29.04], [-2.79, 11.93, 28.27], [-4.98, 6.59, 28.53], [0.0, 4.91, 7.15], [0.0, 1.83, 7.14], [-7.14, 10.11, 6.86], [-7.15, 8.47, 9.33], [2.38, 5.0, 9.33], [4.76, 6.74, 9.36], [0.0, 5.05, 11.75], [0.0, 1.68, 11.75], [2.38, 3.37, 11.75], [-7.15, 8.42, 14.13], [2.38, 5.05, 14.13], [0.0, 0.0, 14.13], [0.0, 5.05, 16.52], [0.0, 1.68, 16.52], [2.38, 3.37, 16.52], [-7.15, 8.42, 18.9], [2.38, 5.05, 18.9], [0.0, 0.0, 18.9], [0.0, 5.05, 21.28], [0.0, 1.68, 21.28], [2.38, 3.37, 21.28], [-7.15, 8.42, 23.66], [2.38, 5.05, 23.66], [0.0, 0.0, 23.66], [0.09, 5.08, 26.13], [0.02, 1.93, 25.78], [-7.12, 10.09, 26.03], [-7.58, 8.75, 28.58], [2.76, 5.61, 29.62], [4.45, 6.77, 27.72], [-4.76, 4.91, 7.15], [0.0, 8.56, 7.14], [-2.38, 3.37, 6.86], [-2.38, 1.73, 9.33], [-2.38, 5.0, 9.33], [-0.0, 6.74, 9.36], [-4.76, 5.05, 11.75], [0.0, 8.42, 11.75], [-2.38, 3.37, 11.75], [-2.38, 1.68, 14.13], [-2.38, 5.05, 14.13], [0.0, 6.74, 14.13], [-4.76, 5.05, 16.52], [0.0, 8.42, 16.52], [-2.38, 3.37, 16.52], [-2.38, 1.68, 18.9], [-2.38, 5.05, 18.9], [0.0, 6.74, 18.9], [-4.76, 5.05, 21.28], [0.0, 8.42, 21.28], [-2.38, 3.37, 21.28], [-2.38, 1.68, 23.66], [-2.38, 5.05, 23.66], [0.0, 6.74, 23.66], [-4.77, 5.03, 26.02], [0.1, 8.4, 26.09], [-2.38, 3.51, 26.01], [-2.34, 2.01, 28.43], [-2.31, 5.11, 28.62], [0.3, 6.71, 28.54], [-6.82, 9.19, 41.17], [0.56, 3.83, 40.59], [2.86, 5.05, 40.08], [-4.64, 9.56, 39.24], [-7.22, 9.3, 38.71], [-5.24, 11.97, 37.94], [1.71, 5.07, 37.54], [-5.9, 9.42, 36.53], [1.06, 2.39, 36.23], [3.02, 5.15, 35.27], [0.5, 4.81, 34.83], [-7.17, 9.22, 34.0], [-5.04, 10.66, 33.51], [1.76, 5.02, 32.34], [3.99, 6.37, 32.43], [1.15, 2.37, 31.47], [-6.11, 10.07, 30.76], [-0.23, 3.67, 29.72], [-2.06, 5.82, 41.17], [-4.2, 7.2, 40.59], [-1.91, 8.42, 40.08], [0.12, 6.19, 39.24], [-2.46, 5.93, 38.71], [-0.47, 8.6, 37.94], [-3.06, 8.43, 37.54], [-1.13, 6.05, 36.53], [-3.7, 5.75, 36.23], [-1.72, 8.53, 35.3], [-4.26, 8.17, 34.89], [-2.4, 5.83, 33.96], [-0.25, 7.34, 33.54], [-2.97, 8.38, 32.55], [-0.81, 9.77, 32.31], [-3.7, 5.88, 31.38], [-1.38, 6.86, 30.81], [-4.05, 8.53, 30.1], [2.71, 7.5, 41.17], [0.56, 8.89, 40.59], [-1.91, 3.37, 40.08], [0.12, 1.14, 39.24], [2.3, 7.62, 38.71], [-0.47, 3.55, 37.94], [-3.06, 3.38, 37.54], [-1.13, 1.0, 36.53], [1.06, 7.44, 36.23], [-1.73, 3.48, 35.3], [-4.26, 3.13, 34.85], [2.33, 7.51, 33.97], [-0.25, 2.25, 33.61], [-2.98, 3.34, 32.49], [-0.78, 4.68, 32.35], [1.04, 7.56, 31.34], [-1.39, 1.81, 30.98], [-4.13, 3.56, 30.13], [-2.06, 10.87, 41.17], [-4.2, 12.25, 40.59], [-6.67, 6.74, 40.08], [-4.64, 4.51, 39.24], [-2.46, 10.98, 38.71], [-5.24, 6.92, 37.94], [-7.82, 6.75, 37.54], [-5.9, 4.36, 36.53], [-3.7, 10.81, 36.23], [-6.49, 6.83, 35.29], [-9.03, 6.47, 34.92], [-2.43, 10.89, 33.95], [-4.99, 5.61, 33.57], [-7.72, 6.66, 32.69], [-5.56, 8.04, 32.41], [-3.68, 10.89, 31.37], [-6.19, 5.33, 30.8], [-8.83, 6.78, 30.23]], "largest_force_eV_per_A": 0.03}, "notes_on_the_results": {"warnings": ["r²SCAN all but closes Mg₂Sn's gap, so its edges are less sure.", "The Fermi level has reached r²SCAN's own valence band, whose carriers hold it back, so the barriers are less sure. The edges are read just behind the relaxed atoms.", "A negative barrier's size isn't reliable, since the edges were corrected after the charge had settled, and the k-mesh misses the band's extremum. It means that there is little or no barrier, and that the other is about the gap.", "The joined cell has rearranged, moving an atom of Mg in Mg₂Sn by 1.4 Å and an atom of Ge in TiGe₂ by 1.3 Å, and another search could end elsewhere."]}, "run_times": ["structure search with the learned potential PET-MAD and D3 (162 atoms): 425 s on 16 vCPUs (AMD EPYC).", "r²SCAN+rVV10 potentials and edges of a bulk crystal in our DFT code (3 atoms): 4 s on 16 vCPUs (AMD EPYC).", "HSE06 band edges of a bulk crystal in our DFT code (3 atoms): 6 s on 16 vCPUs (AMD EPYC).", "r²SCAN+rVV10 relaxation of a slab in our DFT code, 3 runs (72 to 162 atoms): 62 to 1,579 s each on 16 vCPUs (AMD EPYC, Intel Xeon).", "r²SCAN+rVV10 single point of a slab in our DFT code (162 atoms): 386 s on 60 vCPUs (AMD EPYC).", "r²SCAN+rVV10 single point of a slab in our DFT code, 2 runs (72 to 90 atoms): 212 to 450 s each on 16 vCPUs (Intel Xeon)."]}